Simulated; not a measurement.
{"subject": "Diffusion of Pd along the (11-22)[1-100] symmetric tilt boundary of Ru (hcp)", "series": ["Solutes and the host's own atoms diffusing along the (11-22)[1-100] symmetric tilt boundary of Ru (hcp), in which the moving element changes", "Diffusion of Pd along grain boundaries of Ru (hcp), in which the boundary changes", "Diffusion of Pd along the (11-22)[1-100] symmetric tilt boundary of metals, in which the host changes"], "method": "Plane-wave PAW r²SCAN, at a cutoff of 450 eV, with no spin–orbit coupling, zero-point energy, tunnelling or entropy. The periodic cell has 176 sites and one defect, 10.1 Å from its images. Its size is fixed, as are the atoms at its second boundary, 12.7 Å away. The perfect crystal's cell has 96 sites, and meshes that are about as dense. A learned potential proposed the defect's forms and the hops between them, some of several atoms at once, within about 4.5 Å of the boundary. An optimiser of ours then relaxed on r²SCAN's forces the forms that might be lowest, and the forms and saddles of the lowest routes, aiming at 0.03 eV/Å, on 4 k-points and with a Gaussian smearing of 0.25 eV. Those runs had no spin. It passed by those of the host's hops that the potential, corrected by the case's DFT results, put about 0.3 eV or more under their route's top. Hops in which atoms pass from site to site in a ring round the cell were left out. Each relaxed hop was traced from end to end, in steps that move no atom by more than about 1 Å, so a short one may have no points but its ends and its top. No frequencies were calculated. Each energy is a single point on 25 k-points, with a search for lower electronic states, extrapolated from a smearing of 0.15 eV. There the program solves a few k-points and interpolates to the rest, and the search's trials take a coarser mesh. The other methods are such single points on r²SCAN's deciding structures, on 25 k-points, scaled to their own volume of Ru: PBEsol (360 eV, lengths × 0.9954) and RPBE (360 eV, lengths × 1.0116). Lengths, charges and moments are r²SCAN's. A route is a chain of hops that carries Pd on without end, at least partly along the named direction, and its migration barrier is its highest point over that defect's lowest form. A guest and its vacancy or extra atom travel together, within about half the cell's width, so routes on which they part are left out. Each activation energy counts from the lowest state in its own cell, so where the boundary binds the mover it can have a higher one than the crystal and still carry more. An activation energy adds the cost of forming that defect from the lowest state of Pd in the same cell, with the host's atoms taken from or given to the perfect crystal.", "known_errors": "In random cases without a gap, a second search, twice as hard and on another potential, changed the easiest direction's value by 0.03 eV on average (2% of the mean value), and by over 0.1 eV in 4 of 32, and the other direction's by 0.02 eV on average (1% of the mean value), and by over 0.1 eV in 3 of 32. In tests, mostly of metals' grain boundaries, a new search in a cell of about twice the area changed the easiest direction's value by 0.15 eV on average (8% of the mean value), and by over 0.1 eV in 7 of 12, and the other direction's by 0.13 eV on average (6% of the mean value), and by over 0.1 eV in 3 of 11. One ordered boundary or interface at 0 K isn't a real one, which is more disordered and has many routes.", "lab_check": "This sort missed its lab check, of activation energies in metals. Differences between guests in one metal were off by 0.41 eV, or 148% of their measured size. Differences between metals' self-diffusion were off by 0.50 eV, or 54% of their measured size. Most guests' measurements are of the triple product, which includes segregation, and were compared with the route's top over the guest in the perfect crystal. The median of three of our higher-energy boundaries stood for a polycrystal. Each was taken in its easiest direction, though a real polycrystal needs the harder ones too.", "clean_boundary": {"method": "r²SCAN", "crystal": "hcp", "disorientation_deg": 64.8, "energy_J_m2": 0.768, "excess_volume_A": 0.13, "work_of_separation_J_m2": 6.07, "roomiest_hole_radius_A": 2.03, "roomiest_hole_radius_in_the_bulk_A": 1.89, "repeat_in_coincidence_cells": 1, "found_by": "A search of 2,347 trials on interatomic potentials, ranked by the learned PET-MAD, varied the grains' slide, the boundary's number of atoms and its repeat, at the crystal's composition. r²SCAN relaxed the lowest candidates, and this is the lowest of those that ended soundly, or the simplest that ties with it."}, "in_the_perfect_crystal": [{"defect": "Pd on a site", "searched": {"PET-MAD": {"starts": 5, "forms": 1}, "r²SCAN": {"forms": 1}}, "forms": [{"form": "A", "Pd": {"neighbours_A": {"Ru": [2.67, 2.67, 2.67, 2.67, 2.67, 2.67, 2.72, 2.72, 2.72, 2.72, 2.72, 2.72]}, "next_atom_beyond_those_A": 3.78, "Voronoi_volume_A3": 13.9, "from_the_nearest_Ru_site_A": 0.0, "Bader_charge_e": -0.28}, "over_the_lowest_form_eV": {"r²SCAN": 0.0}}], "lowest_form_over_the_lowest_state_of_Pd_here_eV": {"r²SCAN": 0.0, "PBEsol": 0.0, "RPBE": 0.0}}, {"defect": "Pd in place of Ru, with one Ru vacancy", "searched": {"PET-MAD": {"starts": 40, "forms": 8, "paths": 27}, "r²SCAN": {"forms": 3, "paths": 3, "further_tops_looked_at": 1}}, "forms": [{"form": "A", "Pd": {"neighbours_A": {"Ru": [2.66, 2.66, 2.66, 2.66, 2.69, 2.69, 2.7, 2.7, 2.74, 2.74, 2.79]}, "next_atom_beyond_those_A": 3.73, "Voronoi_volume_A3": 15.0, "from_the_nearest_Ru_site_A": 0.05, "Bader_charge_e": -0.29}, "emptiest_Ru_site_before_it_was_emptied": {"neighbours_A": {"Ru": [2.64, 2.64, 2.64, 2.64, 2.64, 2.64, 2.7, 2.7, 2.7, 2.7, 2.7, 2.7]}, "next_atom_beyond_those_A": 3.78, "Voronoi_volume_A3": 13.5}, "nearest_atom_to_that_site_now_A": 2.61, "Pd_to_that_A": 2.66, "over_the_lowest_form_eV": {"r²SCAN": 0.0}}, {"form": "B", "Pd": {"neighbours_A": {"Ru": [2.64, 2.64, 2.68, 2.68, 2.68, 2.71, 2.71, 2.71, 2.72, 2.75, 2.75]}, "next_atom_beyond_those_A": 3.73, "Voronoi_volume_A3": 15.1, "from_the_nearest_Ru_site_A": 0.06, "Bader_charge_e": -0.28}, "emptiest_Ru_site_before_it_was_emptied": {"neighbours_A": {"Ru": [2.64, 2.64, 2.64, 2.64, 2.64, 2.64, 2.7, 2.7, 2.7, 2.7, 2.7, 2.7]}, "next_atom_beyond_those_A": 3.78, "Voronoi_volume_A3": 13.5}, "nearest_atom_to_that_site_now_A": 2.58, "Pd_to_that_A": 2.58, "over_the_lowest_form_eV": {"r²SCAN": 0.01}}, {"form": "C", "Pd": {"neighbours_A": {"Ru": [2.67, 2.67, 2.67, 2.67, 2.67, 2.67, 2.72, 2.72, 2.72, 2.72, 2.73, 2.73]}, "next_atom_beyond_those_A": 3.77, "Voronoi_volume_A3": 13.9, "from_the_nearest_Ru_site_A": 0.0, "Bader_charge_e": -0.28}, "emptiest_Ru_site_before_it_was_emptied": {"neighbours_A": {"Ru": [2.64, 2.64, 2.64, 2.64, 2.64, 2.64, 2.7, 2.7, 2.7, 2.7, 2.7, 2.7]}, "next_atom_beyond_those_A": 3.78, "Voronoi_volume_A3": 13.5}, "nearest_atom_to_that_site_now_A": 2.61, "Pd_to_that_A": 4.69, "over_the_lowest_form_eV": {"r²SCAN": 0.23}}], "lowest_form_over_the_lowest_state_of_Pd_here_eV": {"r²SCAN": 2.6, "PBEsol": 2.83, "RPBE": 2.43}, "main_hops": [{"hop": 1, "between_forms": ["A", "A"], "atoms_that_move_A": [["Pd", 2.61]], "Pd_at_the_top": {"neighbours_A": {"Ru": [2.42, 2.48, 2.48, 2.59, 2.83, 2.83, 2.83, 2.84]}, "next_atom_beyond_those_A": 3.47, "Voronoi_volume_A3": 17.1, "Bader_charge_e": -0.19}, "top_over_its_two_ends_eV": {"r²SCAN": [1.9, 1.9]}, "top_over_the_lowest_form_eV": {"r²SCAN": 1.9}}, {"hop": 2, "between_forms": ["A", "C"], "atoms_that_move_A": [["Ru", 2.66]], "Ru_at_the_top": {"neighbours_A": {"Ru": [2.4, 2.44, 2.44, 2.54, 2.8, 2.8, 2.83, 2.83]}, "next_atom_beyond_those_A": 3.46, "Voronoi_volume_A3": 16.8, "Bader_charge_e": 0.09}, "top_over_its_two_ends_eV": {"r²SCAN": [2.38, 2.15]}, "top_over_the_lowest_form_eV": {"r²SCAN": 2.38}}], "lowest_route_in_any_direction": {"hops_in_a_repeat": 5, "repeat_A": 2.7, "highest_hop": 2, "migration_barrier_eV": {"r²SCAN": 2.38, "PBEsol": 2.46, "RPBE": 2.19}}}, {"defect": "Pd as an interstitial, or on a site beside an interstitial Ru atom", "not_calculated": "The learned potential put this defect's forms, and any routes that it found, over 1 eV above another's."}], "at_the_boundary": [{"defect": "Pd on a site", "searched": {"PET-MAD": {"starts": 20, "forms": 4}, "r²SCAN": {"forms": 3}}, "forms": [{"form": "A", "Pd": {"height_A": 0.0, "neighbours_A": {"Ru": [2.65, 2.71, 2.71, 2.71, 2.73, 2.74, 2.74, 2.74, 2.77, 2.77, 2.77, 2.77]}, "next_atom_beyond_those_A": 3.78, "Voronoi_volume_A3": 14.7, "from_the_nearest_Ru_site_A": 0.04, "Bader_charge_e": -0.29}, "over_the_lowest_form_eV": {"r²SCAN": 0.0}}], "lowest_form_over_the_lowest_state_of_Pd_here_eV": {"r²SCAN": 0.0, "PBEsol": 0.0, "RPBE": 0.0}}, {"defect": "Pd in place of Ru, with one Ru vacancy", "searched": {"PET-MAD": {"starts": 164, "forms": 135, "paths": 460}, "r²SCAN": {"forms": 15, "paths": 11, "further_tops_looked_at": 21}}, "forms": [{"form": "A", "Pd": {"height_A": 1.03, "neighbours_A": {"Ru": [2.64, 2.66, 2.67, 2.68, 2.72, 2.73, 2.76, 2.78, 2.79, 2.85]}, "next_atom_beyond_those_A": 3.42, "Voronoi_volume_A3": 16.7, "from_the_nearest_Ru_site_A": 0.22, "Bader_charge_e": -0.23}, "emptiest_Ru_site_before_it_was_emptied": {"height_A": 1.25, "neighbours_A": {"Ru": [2.5, 2.61, 2.63, 2.65, 2.65, 2.67, 2.67, 2.67, 2.68, 2.75, 2.76]}, "next_atom_beyond_those_A": 3.64, "Voronoi_volume_A3": 13.8}, "nearest_atom_to_that_site_now_A": 2.28, "Pd_to_that_A": 2.28, "over_the_lowest_form_eV": {"r²SCAN": 0.0}}, {"form": "B", "Pd": {"height_A": 0.02, "neighbours_A": {"Ru": [2.65, 2.7, 2.7, 2.7, 2.72, 2.72, 2.73, 2.74, 2.76, 2.78, 2.8]}, "next_atom_beyond_those_A": 3.71, "Voronoi_volume_A3": 15.6, "from_the_nearest_Ru_site_A": 0.07, "Bader_charge_e": -0.3}, "emptiest_Ru_site_before_it_was_emptied": {"height_A": 1.25, "neighbours_A": {"Ru": [2.5, 2.61, 2.63, 2.65, 2.65, 2.67, 2.67, 2.67, 2.68, 2.75, 2.76]}, "next_atom_beyond_those_A": 3.64, "Voronoi_volume_A3": 13.8}, "nearest_atom_to_that_site_now_A": 2.42, "Pd_to_that_A": 2.7, "over_the_lowest_form_eV": {"r²SCAN": 0.05}}, {"form": "C", "Pd": {"height_A": 0.02, "neighbours_A": {"Ru": [2.67, 2.68, 2.68, 2.71, 2.71, 2.73, 2.73, 2.77, 2.77, 2.77, 2.79]}, "next_atom_beyond_those_A": 3.79, "Voronoi_volume_A3": 15.5, "from_the_nearest_Ru_site_A": 0.03, "Bader_charge_e": -0.3}, "emptiest_Ru_site_before_it_was_emptied": {"height_A": 1.25, "neighbours_A": {"Ru": [2.5, 2.61, 2.63, 2.65, 2.65, 2.67, 2.67, 2.67, 2.68, 2.75, 2.76]}, "next_atom_beyond_those_A": 3.64, "Voronoi_volume_A3": 13.8}, "nearest_atom_to_that_site_now_A": 2.4, "Pd_to_that_A": 2.65, "over_the_lowest_form_eV": {"r²SCAN": 0.11}}, {"form": "D", "Pd": {"height_A": 1.24, "neighbours_A": {"Ru": [2.53, 2.63, 2.64, 2.65, 2.68, 2.7, 2.71, 2.74, 2.76, 2.83]}, "next_atom_beyond_those_A": 3.46, "Voronoi_volume_A3": 15.7, "from_the_nearest_Ru_site_A": 0.1, "Bader_charge_e": -0.26}, "emptiest_Ru_site_before_it_was_emptied": {"height_A": 1.25, "neighbours_A": {"Ru": [2.5, 2.61, 2.63, 2.65, 2.65, 2.67, 2.67, 2.67, 2.68, 2.75, 2.76]}, "next_atom_beyond_those_A": 3.64, "Voronoi_volume_A3": 13.8}, "nearest_atom_to_that_site_now_A": 2.36, "Pd_to_that_A": 2.55, "over_the_lowest_form_eV": {"r²SCAN": 0.24}}, {"form": "E", "Pd": {"height_A": 1.24, "neighbours_A": {"Ru": [2.53, 2.63, 2.64, 2.68, 2.72, 2.73, 2.73, 2.75, 2.76, 2.78]}, "next_atom_beyond_those_A": 3.46, "Voronoi_volume_A3": 15.8, "from_the_nearest_Ru_site_A": 0.1, "Bader_charge_e": -0.26}, "emptiest_Ru_site_before_it_was_emptied": {"height_A": 1.25, "neighbours_A": {"Ru": [2.5, 2.61, 2.63, 2.65, 2.65, 2.67, 2.67, 2.67, 2.68, 2.75, 2.76]}, "next_atom_beyond_those_A": 3.64, "Voronoi_volume_A3": 13.8}, "nearest_atom_to_that_site_now_A": 2.37, "Pd_to_that_A": 2.56, "over_the_lowest_form_eV": {"r²SCAN": 0.25}}, {"form": "F", "Pd": {"height_A": 0.01, "neighbours_A": {"Ru": [2.66, 2.7, 2.7, 2.72, 2.73, 2.74, 2.75, 2.76, 2.76, 2.77, 2.77, 2.78]}, "next_atom_beyond_those_A": 3.78, "Voronoi_volume_A3": 14.7, "from_the_nearest_Ru_site_A": 0.03, "Bader_charge_e": -0.28}, "emptiest_Ru_site_before_it_was_emptied": {"height_A": 1.25, "neighbours_A": {"Ru": [2.5, 2.61, 2.63, 2.65, 2.65, 2.67, 2.67, 2.67, 2.68, 2.75, 2.76]}, "next_atom_beyond_those_A": 3.64, "Voronoi_volume_A3": 13.8}, "nearest_atom_to_that_site_now_A": 2.36, "Pd_to_that_A": 5.09, "over_the_lowest_form_eV": {"r²SCAN": 0.31}}, {"form": "G", "Pd": {"height_A": 1.25, "neighbours_A": {"Ru": [2.52, 2.63, 2.65, 2.66, 2.68, 2.69, 2.69, 2.7, 2.7, 2.77, 2.78]}, "next_atom_beyond_those_A": 3.63, "Voronoi_volume_A3": 14.1, "from_the_nearest_Ru_site_A": 0.01, "Bader_charge_e": -0.3}, "emptiest_Ru_site_before_it_was_emptied": {"height_A": 1.25, "neighbours_A": {"Ru": [2.5, 2.61, 2.63, 2.65, 2.65, 2.67, 2.67, 2.67, 2.68, 2.75, 2.76]}, "next_atom_beyond_those_A": 3.64, "Voronoi_volume_A3": 13.8}, "nearest_atom_to_that_site_now_A": 2.38, "Pd_to_that_A": 3.65, "over_the_lowest_form_eV": {"r²SCAN": 0.44}}, {"form": "H", "Pd": {"height_A": 1.22, "neighbours_A": {"Ru": [2.53, 2.63, 2.65, 2.67, 2.69, 2.69, 2.71, 2.72, 2.75, 2.78]}, "next_atom_beyond_those_A": 3.59, "Voronoi_volume_A3": 15.5, "from_the_nearest_Ru_site_A": 0.06, "Bader_charge_e": -0.28}, "emptiest_Ru_site_before_it_was_emptied": {"height_A": 0.0, "neighbours_A": {"Ru": [2.65, 2.65, 2.67, 2.67, 2.69, 2.69, 2.73, 2.73, 2.75, 2.75, 2.76, 2.76]}, "next_atom_beyond_those_A": 3.81, "Voronoi_volume_A3": 14.2}, "nearest_atom_to_that_site_now_A": 2.6, "Pd_to_that_A": 2.6, "over_the_lowest_form_eV": {"r²SCAN": 0.49}}, {"form": "I", "Pd": {"height_A": 0.0, "neighbours_A": {"Ru": [2.69, 2.72, 2.72, 2.73, 2.73, 2.73, 2.74, 2.74, 2.75, 2.75, 2.78, 2.78]}, "next_atom_beyond_those_A": 3.77, "Voronoi_volume_A3": 14.8, "from_the_nearest_Ru_site_A": 0.04, "Bader_charge_e": -0.27}, "emptiest_Ru_site_before_it_was_emptied": {"height_A": 0.0, "neighbours_A": {"Ru": [2.65, 2.65, 2.67, 2.67, 2.69, 2.69, 2.73, 2.73, 2.75, 2.75, 2.76, 2.76]}, "next_atom_beyond_those_A": 3.81, "Voronoi_volume_A3": 14.2}, "nearest_atom_to_that_site_now_A": 2.58, "Pd_to_that_A": 5.01, "over_the_lowest_form_eV": {"r²SCAN": 0.69}}], "lowest_form_over_the_lowest_state_of_Pd_here_eV": {"r²SCAN": 2.06, "PBEsol": 2.26, "RPBE": 1.91}, "main_hops": [{"hop": 1, "between_forms": ["E", "D"], "atoms_that_move_A": [["Pd", 2.45]], "Pd_at_the_top": {"height_A": 1.07, "neighbours_A": {"Ru": [2.48, 2.56, 2.56, 2.59, 2.65, 2.84, 2.87, 3.04, 3.12]}, "next_atom_beyond_those_A": 3.39, "Voronoi_volume_A3": 17.3, "Bader_charge_e": -0.2}, "top_over_its_two_ends_eV": {"r²SCAN": [0.69, 0.69]}, "top_over_the_lowest_form_eV": {"r²SCAN": 0.94}}, {"hop": 2, "between_forms": ["A", "one that isn't listed"], "atoms_that_move_A": [["Ru", 2.53]], "Ru_at_the_top": {"height_A": 1.09, "neighbours_A": {"Ru": [2.42, 2.5, 2.54, 2.58, 2.76, 2.91, 3.05], "Pd": [2.58]}, "next_atom_beyond_those_A": 3.16, "Voronoi_volume_A3": 16.7, "Bader_charge_e": 0.09}, "top_over_the_lowest_form_eV": {"r²SCAN": 1.32}}, {"hop": 3, "between_forms": ["A", "G"], "atoms_that_move_A": [["Ru", 2.52]], "Ru_at_the_top": {"height_A": 1.07, "neighbours_A": {"Ru": [2.43, 2.51, 2.52, 2.65, 2.79, 2.87, 3.04], "Pd": [2.56]}, "next_atom_beyond_those_A": 3.2, "Voronoi_volume_A3": 16.8, "Bader_charge_e": 0.09}, "top_over_its_two_ends_eV": {"r²SCAN": [1.39, 0.95]}, "top_over_the_lowest_form_eV": {"r²SCAN": 1.39}}, {"hop": 4, "between_forms": ["G", "E"], "atoms_that_move_A": [["Ru", 2.24]], "Ru_at_the_top": {"height_A": 0.04, "neighbours_A": {"Ru": [2.48, 2.52, 2.6, 2.84, 2.85, 2.87], "Pd": [2.82]}, "next_atom_beyond_those_A": 3.27, "Voronoi_volume_A3": 17.9, "Bader_charge_e": 0.15, "moment_muB": 1.06}, "top_over_its_two_ends_eV": {"r²SCAN": [0.96, 1.14]}, "top_over_the_lowest_form_eV": {"r²SCAN": 1.39}}, {"hop": 5, "between_forms": ["C", "H"], "atoms_that_move_A": [["Pd", 2.59]], "Pd_at_the_top": {"height_A": 0.77, "neighbours_A": {"Ru": [2.4, 2.47, 2.47, 2.63, 2.82, 2.86, 2.88]}, "next_atom_beyond_those_A": 3.28, "Voronoi_volume_A3": 17.9, "Bader_charge_e": -0.2}, "top_over_its_two_ends_eV": {"r²SCAN": [1.96, 1.58]}, "top_over_the_lowest_form_eV": {"r²SCAN": 2.06}}, {"hop": 6, "between_forms": ["I", "F"], "atoms_that_move_A": [["Ru", 2.75]], "Ru_at_the_top": {"height_A": 0.71, "neighbours_A": {"Ru": [2.35, 2.44, 2.47]}, "next_atom_beyond_those_A": 2.77, "Voronoi_volume_A3": 17.5, "Bader_charge_e": 0.12}, "top_over_its_two_ends_eV": {"r²SCAN": [1.47, 1.85]}, "top_over_the_lowest_form_eV": {"r²SCAN": 2.16}}], "lowest_route_along_[1-100]": {"hops_in_a_repeat": 18, "repeat_A": {"[1-100]": 4.68, "[11-2-3]": 0.0}, "highest_hop": 6, "migration_barrier_eV": {"r²SCAN": 2.16, "PBEsol": 2.23, "RPBE": 2.02}}, "lowest_route_along_[11-2-3]": {"hops_in_a_repeat": 10, "repeat_A": {"[1-100]": 0.0, "[11-2-3]": 5.05}, "highest_hop": 4, "migration_barrier_eV": {"r²SCAN": 1.39, "PBEsol": 1.4, "RPBE": 1.3}}}, {"defect": "Pd as an interstitial, or on a site beside an interstitial Ru atom", "not_calculated": "The learned potential put this defect's forms, and any routes that it found, over 1 eV above another's."}], "result": {"in the perfect crystal": {"carried_in_r²SCAN_by": "Pd in place of Ru, with one Ru vacancy", "activation_energy_eV": {"r²SCAN": 4.98, "PBEsol": 5.29, "RPBE": 4.62}}, "along [1-100]": {"carried_in_r²SCAN_by": "Pd in place of Ru, with one Ru vacancy", "activation_energy_eV": {"r²SCAN": 4.22, "PBEsol": 4.49, "RPBE": 3.93}}, "along [11-2-3]": {"carried_in_r²SCAN_by": "Pd in place of Ru, with one Ru vacancy", "activation_energy_eV": {"r²SCAN": 3.45, "PBEsol": 3.66, "RPBE": 3.21}}, "segregation_energy_eV_negative_if_bound": {"r²SCAN": -0.25, "PBEsol": -0.23, "RPBE": -0.24}, "easiest_top_over_the_lowest_state_in_the_perfect_crystal_eV": {"r²SCAN": 3.21, "PBEsol": 3.43, "RPBE": 2.98}, "easiest_direction_less_the_perfect_crystal_eV": {"r²SCAN": -1.52, "PBEsol": -1.63, "RPBE": -1.41}, "agreement": "The methods agree on the sign. In r²SCAN, PBEsol and RPBE the activation energy is lower along the boundary. They span 0.22 eV, or 13% of the largest.", "with_the_segregation_energy_counted": {"about": "That difference plus the segregation energy is the change in the activation energy of the flux of Pd, while it's dilute and in equilibrium with the perfect crystal. A strongly bound one soon fills its sites, and then gains less.", "easiest_direction_less_the_perfect_crystal_eV": {"r²SCAN": -1.77, "PBEsol": -1.86, "RPBE": -1.65}, "agreement": "The methods agree on the sign. In r²SCAN, PBEsol and RPBE that flux has a lower activation energy along the boundary. They span 0.21 eV, or 11% of the largest."}, "log10_rates": {"about": "The common logarithm of (kT/h) exp(−E/kT), per second, with that activation energy as E. The prefactor is assumed, and entropies and correlation are left out, so it may be off by a few powers of ten.", "at_100_C": {"easiest direction": {"r²SCAN": -33.7, "PBEsol": -36.5, "RPBE": -30.5, "spread": 6.0}, "perfect crystal": {"r²SCAN": -54.4, "PBEsol": -58.6, "RPBE": -49.5, "spread": 9.1}}, "at_400_C": {"easiest direction": {"r²SCAN": -12.7, "PBEsol": -14.3, "RPBE": -10.9, "spread": 3.4}, "perfect crystal": {"r²SCAN": -24.1, "PBEsol": -26.5, "RPBE": -21.4, "spread": 5.1}}}}, "structures": {"of": "Pd in place of Ru, with one Ru vacancy, at the boundary, relaxed in r²SCAN", "cell_A": [[9.3673, 5.0477, 0.0], [0.0, 10.0955, 0.0], [0.0, 0.0, 25.3809]], "boundary_at_z_A": 12.69, "symbols": "Ru Ru Ru Ru Ru Ru Ru Ru Ru Ru Ru Ru Ru Ru Ru Ru Ru Ru Ru Ru Ru Ru Ru Ru Ru Ru Ru Ru Ru Ru Ru Ru Ru Ru Ru Ru Ru Ru Ru Ru Ru Ru Ru Ru Ru Ru Ru Ru Ru Ru Ru Ru Ru Ru Ru Ru Ru Ru Ru Ru Ru Ru Ru Ru Ru Ru Ru Ru Ru Ru Ru Ru Ru Ru Ru Ru Ru Ru Ru Ru Ru Ru Ru Ru Ru Ru Ru Ru Ru Ru Ru Ru Ru Ru Ru Ru Ru Ru Ru Ru Ru Ru Ru Ru Ru Ru Ru Ru Ru Ru Ru Ru Ru Ru Ru Ru Ru Ru Ru Ru Ru Ru Ru Ru Ru Ru Ru Ru Ru Ru Ru Ru Ru Ru Ru Ru Ru Ru Ru Ru Ru Ru Ru Ru Ru Ru Ru Ru Ru Ru Ru Ru Ru Ru Ru Ru Ru Ru Ru Ru Ru Ru Ru Ru Ru Ru Ru Ru Ru Ru Ru Ru Ru Ru Pd", "lowest_form_A": [[0.76, 2.33, 0.0], [1.58, 4.86, 0.0], [3.11, 3.06, 1.25], [3.92, 0.54, 1.25], [3.11, 3.06, 24.13], [3.92, 0.54, 24.13], [0.76, 7.38, 0.0], [1.58, 9.9, 0.0], [3.11, 8.11, 1.25], [3.92, 5.59, 1.25], [3.11, 8.11, 24.13], [3.92, 5.59, 24.13], [5.45, 7.38, 0.0], [6.26, 9.9, 0.0], [7.79, 8.11, 1.25], [8.6, 5.59, 1.25], [7.79, 8.11, 24.13], [8.6, 5.59, 24.13], [5.45, 12.43, 0.0], [6.26, 14.95, 0.0], [7.79, 13.16, 1.25], [8.6, 10.64, 1.25], [7.79, 13.16, 24.13], [8.6, 10.64, 24.13], [1.58, 1.25, 2.33], [0.76, 3.77, 2.33], [3.9, 1.97, 3.51], [3.12, 4.5, 3.51], [1.56, 2.69, 4.63], [0.78, 0.17, 4.63], [3.9, 3.43, 5.79], [3.12, 0.91, 5.79], [0.77, 1.62, 6.92], [1.56, 4.14, 6.92], [3.11, 2.36, 8.08], [3.9, 4.88, 8.08], [0.78, 3.08, 9.22], [1.56, 0.55, 9.19], [3.92, 1.28, 10.37], [3.1, 3.81, 10.39], [0.75, 4.53, 11.45], [3.95, 2.69, 12.71], [3.15, 0.18, 12.73], [0.78, 4.47, 13.95], [3.08, 3.79, 15.01], [3.91, 1.28, 15.03], [0.81, 3.07, 16.14], [1.58, 0.56, 16.19], [3.12, 2.35, 17.3], [3.9, 4.87, 17.3], [0.78, 1.62, 18.47], [1.56, 4.14, 18.46], [3.91, 3.43, 19.59], [3.13, 0.91, 19.6], [1.56, 2.69, 20.75], [0.79, 0.17, 20.75], [3.91, 1.97, 21.87], [3.12, 4.5, 21.87], [0.76, 3.77, 23.05], [1.58, 1.25, 23.06], [1.58, 6.3, 2.33], [0.76, 8.82, 2.33], [3.9, 7.02, 3.51], [3.12, 9.54, 3.51], [1.56, 7.74, 4.62], [0.78, 5.22, 4.63], [3.9, 8.48, 5.79], [3.12, 5.95, 5.79], [0.78, 6.67, 6.92], [1.56, 9.2, 6.93], [3.12, 7.41, 8.08], [3.9, 9.93, 8.07], [0.77, 8.12, 9.19], [1.57, 5.6, 9.2], [3.92, 6.31, 10.37], [3.1, 8.84, 10.36], [1.57, 7.03, 11.44], [0.78, 9.54, 11.46], [3.92, 7.76, 12.69], [3.11, 5.22, 12.7], [1.58, 7.04, 13.94], [0.83, 9.6, 13.91], [3.11, 8.83, 15.02], [3.92, 6.3, 15.02], [0.78, 8.13, 16.18], [1.57, 5.59, 16.18], [3.13, 7.4, 17.31], [3.91, 9.93, 17.32], [0.79, 6.67, 18.46], [1.57, 9.2, 18.44], [3.91, 8.47, 19.6], [3.12, 5.94, 19.58], [1.56, 7.74, 20.76], [0.78, 5.22, 20.75], [3.91, 7.02, 21.87], [3.12, 9.54, 21.87], [0.76, 8.82, 23.05], [1.58, 6.3, 23.05], [6.26, 6.3, 2.33], [5.44, 8.82, 2.33], [8.59, 7.02, 3.51], [7.8, 9.54, 3.51], [6.24, 7.74, 4.63], [5.46, 5.22, 4.63], [8.59, 8.48, 5.79], [7.8, 5.96, 5.79], [5.46, 6.66, 6.92], [6.24, 9.19, 6.91], [7.8, 7.4, 8.07], [8.59, 9.91, 8.08], [5.45, 8.12, 9.19], [6.26, 5.6, 9.2], [8.58, 6.31, 10.36], [7.78, 8.85, 10.36], [6.26, 7.04, 11.45], [5.44, 9.56, 11.44], [8.56, 7.77, 12.7], [7.78, 5.25, 12.7], [6.27, 7.04, 13.94], [5.45, 9.55, 13.94], [7.8, 8.83, 15.02], [8.61, 6.31, 15.02], [5.46, 8.12, 16.19], [6.28, 5.6, 16.18], [7.81, 7.4, 17.32], [8.6, 9.91, 17.31], [5.47, 6.66, 18.46], [6.25, 9.19, 18.47], [8.59, 8.48, 19.59], [7.81, 5.95, 19.6], [6.25, 7.74, 20.75], [5.46, 5.22, 20.75], [8.6, 7.02, 21.88], [7.8, 9.54, 21.87], [5.45, 8.82, 23.05], [6.26, 6.3, 23.05], [6.26, 11.34, 2.32], [5.44, 13.87, 2.33], [8.59, 12.07, 3.51], [7.8, 14.59, 3.51], [6.24, 12.79, 4.63], [5.46, 10.27, 4.63], [8.59, 13.53, 5.79], [7.8, 11.0, 5.79], [5.46, 11.72, 6.91], [6.24, 14.24, 6.91], [7.8, 12.44, 8.07], [8.58, 14.98, 8.07], [5.46, 13.18, 9.19], [6.23, 10.65, 9.2], [8.6, 11.37, 10.38], [7.79, 13.89, 10.37], [6.25, 12.08, 11.44], [5.46, 14.6, 11.45], [8.6, 12.82, 12.7], [7.77, 10.29, 12.69], [6.27, 12.08, 13.94], [5.46, 14.6, 13.94], [7.8, 13.88, 15.02], [8.63, 11.35, 15.0], [5.48, 13.18, 16.19], [6.24, 10.64, 16.18], [7.81, 12.44, 17.3], [8.59, 14.97, 17.31], [5.47, 11.71, 18.47], [6.25, 14.23, 18.47], [8.6, 13.52, 19.59], [7.81, 11.0, 19.59], [6.25, 12.79, 20.75], [5.47, 10.26, 20.75], [8.59, 12.07, 21.87], [7.81, 14.59, 21.87], [5.45, 13.87, 23.05], [6.26, 11.34, 23.06], [1.54, 1.98, 11.66]], "top_of_the_easiest_route_A": [[0.76, 2.33, 0.0], [1.58, 4.86, 0.0], [3.11, 3.06, 1.25], [3.92, 0.54, 1.25], [3.11, 3.06, 24.13], [3.92, 0.54, 24.13], [0.76, 7.38, 0.0], [1.58, 9.9, 0.0], [3.11, 8.11, 1.25], [3.92, 5.59, 1.25], [3.11, 8.11, 24.13], [3.92, 5.59, 24.13], [5.45, 7.38, 0.0], [6.26, 9.9, 0.0], [7.79, 8.11, 1.25], [8.6, 5.59, 1.25], [7.79, 8.11, 24.13], [8.6, 5.59, 24.13], [5.45, 12.43, 0.0], [6.26, 14.95, 0.0], [7.79, 13.16, 1.25], [8.6, 10.64, 1.25], [7.79, 13.16, 24.13], [8.6, 10.64, 24.13], [1.58, 1.25, 2.33], [0.76, 3.77, 2.33], [3.91, 1.97, 3.51], [3.12, 4.5, 3.51], [1.56, 2.69, 4.63], [0.78, 0.17, 4.63], [3.91, 3.43, 5.79], [3.12, 0.91, 5.79], [0.78, 1.63, 6.94], [1.57, 4.15, 6.9], [3.12, 2.36, 8.07], [3.9, 4.88, 8.06], [0.77, 3.1, 9.15], [1.57, 0.54, 9.18], [3.93, 1.27, 10.36], [3.12, 3.84, 10.36], [0.87, 4.52, 12.65], [3.94, 2.73, 12.7], [3.12, 0.21, 12.72], [1.52, 2.05, 13.95], [3.1, 3.8, 15.0], [3.9, 1.28, 15.02], [0.77, 3.08, 16.2], [1.56, 0.56, 16.18], [3.12, 2.36, 17.31], [3.9, 4.88, 17.32], [0.78, 1.63, 18.44], [1.57, 4.15, 18.48], [3.91, 3.43, 19.6], [3.12, 0.9, 19.59], [1.56, 2.69, 20.75], [0.78, 0.17, 20.75], [3.91, 1.97, 21.87], [3.12, 4.5, 21.87], [0.76, 3.77, 23.05], [1.58, 1.25, 23.05], [1.58, 6.3, 2.33], [0.76, 8.82, 2.33], [3.91, 7.02, 3.51], [3.12, 9.54, 3.51], [1.56, 7.74, 4.63], [0.78, 5.22, 4.63], [3.9, 8.48, 5.79], [3.12, 5.95, 5.79], [0.79, 6.67, 6.92], [1.56, 9.2, 6.93], [3.12, 7.4, 8.07], [3.91, 9.91, 8.07], [0.78, 8.11, 9.21], [1.55, 5.6, 9.23], [3.93, 6.33, 10.36], [3.1, 8.84, 10.38], [1.56, 7.0, 11.43], [0.79, 9.54, 11.46], [3.95, 7.79, 12.69], [3.24, 5.28, 12.68], [1.56, 6.97, 13.94], [0.78, 9.54, 13.94], [3.1, 8.83, 15.0], [3.91, 6.32, 15.02], [0.78, 8.11, 16.18], [1.54, 5.6, 16.16], [3.12, 7.39, 17.31], [3.9, 9.91, 17.31], [0.78, 6.66, 18.46], [1.56, 9.19, 18.47], [3.9, 8.48, 19.59], [3.12, 5.95, 19.59], [1.56, 7.74, 20.75], [0.78, 5.21, 20.75], [3.91, 7.02, 21.87], [3.12, 9.54, 21.87], [0.76, 8.82, 23.05], [1.58, 6.3, 23.06], [6.26, 6.3, 2.33], [5.45, 8.82, 2.33], [8.59, 7.02, 3.51], [7.8, 9.54, 3.51], [6.24, 7.74, 4.63], [5.47, 5.22, 4.63], [8.59, 8.48, 5.78], [7.81, 5.95, 5.79], [5.46, 6.67, 6.92], [6.25, 9.19, 6.91], [7.81, 7.41, 8.06], [8.59, 9.92, 8.07], [5.49, 8.13, 9.2], [6.28, 5.6, 9.2], [8.58, 6.29, 10.34], [7.82, 8.84, 10.38], [6.27, 7.04, 11.44], [5.46, 9.56, 11.44], [8.52, 7.73, 12.73], [7.78, 5.21, 12.68], [6.27, 7.04, 13.94], [5.44, 9.56, 13.95], [7.8, 8.85, 15.02], [8.6, 6.3, 15.02], [5.48, 8.12, 16.18], [6.26, 5.59, 16.19], [7.8, 7.4, 17.32], [8.59, 9.92, 17.31], [5.46, 6.66, 18.47], [6.24, 9.19, 18.47], [8.59, 8.48, 19.6], [7.81, 5.95, 19.59], [6.24, 7.74, 20.76], [5.47, 5.21, 20.75], [8.59, 7.02, 21.87], [7.8, 9.54, 21.87], [5.45, 8.82, 23.06], [6.26, 6.3, 23.06], [6.26, 11.35, 2.33], [5.45, 13.87, 2.33], [8.59, 12.07, 3.51], [7.8, 14.59, 3.51], [6.25, 12.79, 4.63], [5.46, 10.27, 4.63], [8.59, 13.52, 5.79], [7.81, 11.0, 5.79], [5.46, 11.71, 6.91], [6.25, 14.23, 6.92], [7.82, 12.44, 8.08], [8.59, 14.97, 8.08], [5.44, 13.18, 9.2], [6.24, 10.65, 9.2], [8.65, 11.35, 10.41], [7.81, 13.86, 10.37], [6.25, 12.08, 11.44], [5.47, 14.61, 11.44], [8.61, 12.79, 12.69], [7.74, 10.29, 12.7], [6.25, 12.08, 13.94], [5.46, 14.61, 13.95], [7.8, 13.87, 15.02], [8.64, 11.34, 14.98], [5.43, 13.18, 16.18], [6.24, 10.65, 16.19], [7.81, 12.44, 17.3], [8.59, 14.97, 17.31], [5.46, 11.71, 18.47], [6.24, 14.23, 18.46], [8.59, 13.51, 19.58], [7.8, 11.0, 19.59], [6.25, 12.79, 20.75], [5.46, 10.26, 20.75], [8.59, 12.07, 21.87], [7.8, 14.59, 21.87], [5.44, 13.87, 23.05], [6.26, 11.35, 23.05], [1.52, 2.06, 11.44]]}, "run_times": ["search for forms and paths on the learned potential PET-MAD, 15 runs (95 to 176 atoms): 2 to 2,380 s each on 8 vCPUs (AMD EPYC, Intel Xeon).", "search for forms and paths on the learned potential PET-MAD, 2 runs (175 to 177 atoms): 1,621 to 6,919 s each on 16 vCPUs (AMD EPYC, Intel Xeon).", "force constants on the learned potential PET-MAD, from which DFT's optimiser starts, 12 runs (175 to 176 atoms): 49 to 178 s each on 8 vCPUs (AMD EPYC, Intel Xeon).", "r²SCAN relaxations of forms, paths and saddles in the DFT code, 13 runs (175 to 176 atoms): 13 to 154 s each on one H100.", "r²SCAN single point, with a search for lower electronic states, in the DFT code, 16 runs (175 to 176 atoms): 62 to 104 s each on one H100.", "PBEsol stresses of the perfect crystal, for its lattice, in the DFT code (2 atoms): 13 s on 16 vCPUs (AMD EPYC).", "PBEsol single point, with a search for lower electronic states, in the DFT code, 6 runs (175 to 176 atoms): 26 to 36 s each on one H100.", "RPBE stresses of the perfect crystal, for its lattice, in the DFT code (2 atoms): 13 s on 16 vCPUs (AMD EPYC).", "RPBE single point, with a search for lower electronic states, in the DFT code, 7 runs (175 to 176 atoms): 27 to 38 s each on one H100.", "r²SCAN single point, with a search for lower electronic states, in the DFT code (176 atoms): 61 s on one H200.", "PBEsol single point, with a search for lower electronic states, in the DFT code (176 atoms): 31 s on one H200.", "r²SCAN relaxations of forms, paths and saddles in the DFT code, 7 runs (95 to 96 atoms): 235 to 578 s each on 8 vCPUs (AMD EPYC 9755).", "r²SCAN single point, with a search for lower electronic states, in the DFT code, 7 runs (95 to 96 atoms): 676 to 1,147 s each on 8 vCPUs (AMD EPYC, AMD EPYC 9755).", "PBEsol single point, with a search for lower electronic states, in the DFT code, 5 runs (95 to 96 atoms): 238 to 550 s each on 8 vCPUs (AMD EPYC, AMD EPYC 9755).", "RPBE single point, with a search for lower electronic states, in the DFT code, 5 runs (95 to 96 atoms): 251 to 558 s each on 8 vCPUs (AMD EPYC, AMD EPYC 9755)."]}